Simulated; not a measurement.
{"formula": "Fr3Au4", "space_group": "Cmcm", "property": "relaxed structure and formation energy", "method": {"name": "r²SCAN", "program": "dft", "known_error": "On alloys and other crystals with few anions or none in our tests, it missed measured formation enthalpies by 0.05 eV per atom and volumes by 1.5% on average."}, "notes": ["The values with spin–orbit coupling rest on a further run, with no atom moved. All the others leave it out.", "The hull is built from a list of measured and predicted phases of these elements, in the same method. Most of those were relaxed by a learned potential and then loosely by DFT, which in a few left the potential's cell as it was.", "The states at the Fermi level are averaged over about 0.1 eV.", "A label such as Fr1 counts that element's sites, in the structure's order.", "Rough estimates, from structures that learned potentials relaxed, put some other structures of this formula higher, and DFT didn't calculate them.", "Nearly all the compounds of Fr from which the hull is built are copies of like elements' compounds, so a missing competing phase is likelier than usual.", "Francium has no stable isotope, so this crystal is radioactive."], "values": {"formation_energy_eV_per_atom": -0.286, "energy_above_hull_meV_per_atom": 11, "band_gap_eV": 0.0, "states_at_fermi_level_per_eV_per_atom": 0.2, "unenhanced_sommerfeld_coefficient_mJ_per_K2_per_mol_of_atoms": 0.46, "density_g_per_cm3": 9.82, "volume_Å3_per_atom": 35.19, "magnetic_order": "none", "formation_energy_with_spin_orbit_eV_per_atom": -0.277, "band_gap_with_spin_orbit_eV": 0.0, "states_at_fermi_level_with_spin_orbit_per_eV_per_atom": 0.2, "dimensions_of_bonding": 3, "is_polar": false, "nearest_neighbours_Å": {"Au–Au": 2.73, "Fr–Au": 3.41}, "neighbours": {"Fr1": "9 Au (2 at 3.41 and 7 at 3.82 to 4.09 Å, the nearest two 99° apart) and 4 Fr at 4.17 Å", "Fr2": "9 Au (7 at 3.62 to 3.78 and 2 at 4.30 Å) and 6 Fr at 4.10 to 4.45 Å", "Au1": "4 Au at 2.93 Å and 8 Fr (2 at 3.62, 2 at 3.82 and 4 at 4.30 Å)", "Au2": "2 Au at 2.73 Å (141° apart) and 7 Fr (2 at 3.41, 4 at 3.78 and 1 at 4.09 Å)", "Au3": "4 Au (2 at 2.73 and 2 at 2.93 Å) and 6 Fr at 3.65 to 3.88 Å"}, "lowest_mixture_of_other_formulas": [{"formula": "FrAu", "space_group": "Cmcm", "share_of_atoms": 0.643, "formation_energy_eV_per_atom": -0.313, "structure_is_by_analogy": true}, {"formula": "Fr3Au7", "space_group": "Cmmm", "share_of_atoms": 0.357, "formation_energy_eV_per_atom": -0.268, "structure_is_by_analogy": true}], "energy_above_that_mixture_meV_per_atom": 11}, "structure": {"cell": {"a": 5.193, "b": 12.592, "c": 15.069}, "sites": [["Fr", "4c", 0, 0.0492, 0.25], ["Fr", "8f", 0, 0.2587, 0.605], ["Au", "4a", 0, 0, 0], ["Au", "4c", 0, 0.374, 0.25], ["Au", "8f", 0, 0.4471, 0.0792]], "relaxed_in": "r²SCAN", "before_relaxation": {"source": "a guess, made by putting other elements into another crystal's structure, with its cell estimated from like compounds, by learned potentials and a fit to DFT's volumes", "space_group": "Cmcm", "cell": {"a": 5.208, "b": 12.384, "c": 15.496}, "sites": [["Fr", "4c", 0, 0.0416, 0.25], ["Fr", "8f", 0, 0.263, 0.6027], ["Au", "4a", 0, 0, 0], ["Au", "4c", 0, 0.3576, 0.25], ["Au", "8f", 0, 0.4438, 0.0807]]}}, "notes_on_the_results": {"notes": ["DFT reaches this structure both by itself and after a learned potential has taken the relaxation's first steps. No distortion of lower symmetry was looked for, except any that an order of spins or orbitals brings, so the crystal may be unstable against one.", "The formation energy is relative to bcc Fr (a calculated form, as the solid has never been made) and fcc Au.", "The relaxed crystal is itself among the listed phases, one built by analogy with a form of Rb₃Au₄.", "No lower state came from starting with parallel spins.", "Its electrons could fill whole bands, but these overlap the next by at least 1.01 eV."]}, "run_times": {"relaxation_and_ground_state": ["The learned potential PET-MAD, first guess at the structure, which DFT may not use (14 atoms): 15 s on 4 vCPUs (AMD EPYC).", "r²SCAN single point, 3 runs (14 atoms): from 72 s (80 k-points, light settings) to 2.4 min (24 k-points, spin-polarised) on 4 vCPUs (Intel Xeon), summing to 5.7 min.", "r²SCAN single point, 2 runs (14 atoms, 80 k-points, spin-polarised, light settings): 2.0 to 2.6 min each on 16 vCPUs (Intel Xeon).", "r²SCAN relaxation, 4 runs (14 atoms): from 78 s (30 k-points, 5 steps) to 7.4 min (192 k-points, 3 steps) on 16 vCPUs (Intel Xeon), summing to 14 min.", "r²SCAN single point with band energies (14 atoms, 96 k-points, bands at 112 k-points): 95 s on 16 vCPUs (Intel Xeon).", "r²SCAN single point with density of states (14 atoms, 54 k-points, 432-point k-mesh for the density of states): 57 s on 16 vCPUs (Intel Xeon).", "r²SCAN+SOC single point with density of states (14 atoms, 54 k-points, 432-point k-mesh for the density of states): 21 min on 16 vCPUs (Intel Xeon).", "Together these used 12 vCPU-hours."]}}